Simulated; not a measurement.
{"material": "Pm-3m PbTiO₃(100) on I-42m Cu₂WS₄(001)", "family": "junctions of semiconductors and insulators", "design": {"substrate": "Cu2WS4", "film": "PbTiO3 Pm-3m", "fit": 1}, "method": "One abrupt interface between two stoichiometric slabs in vacuum, at 0 K, with the film strained to the substrate. Indices are on the axes of each space group's standard setting. Each crystal was relaxed beforehand in r²SCAN+rVV10 in VASP. The learned potential PET-MAD ranked its faces and endings, and with D3 chose the arrangement, and but for magnetic metals and some other magnets set the film's thinning and inner displacements and each slab's far face, which DFT holds as they are. r²SCAN+rVV10 in our DFT code (PAW, 480 eV, dipole correction) relaxed up to 6 Å on each side of the interface, and the same atoms of each slab alone, for up to three pairs of endings. The values are those of the pair with the highest work of separation less the cost of its two cuts, which is the potential's less what the bare slabs gain in DFT. Band edges are those of the unstrained bulk crystals in HSE06, plus any spin–orbit shift from r²SCAN in VASP, lined up by the atoms' potentials in each slab's middle, and followed to the interface along any field there.", "check_against_measurements": {"summary": "The valence offsets were compared with published measurements on 103 pairs, whatever face was measured, and the conduction offsets on 40, many of them derived from measured gaps. They were 0.91 and 0.93 eV off (root mean square). Half of the valence offsets were within 0.38 eV, but 19 missed by over 1 eV, and the worst by 3.9 eV. Sorted afterwards, those with a face that is said to be made neutral by a partly filled plane, or with a warning of a field, did no better than predicting no change, and those with a gap of over 6 eV were about 1.2 eV off. The work and the dipole are unchecked. About a fifth of the library was added after this comparison: most of its magnets, ordered alloys and semimetals, every crystal of over 24 atoms, and those with Pr, Nd or a noble gas.", "properties": {"valence offset": {"bar": "missed, with a mean error in a change of 0.92 eV, against a bar of 0.35 and 1.76 for predicting no change", "least_change_taken_as_resolved": "0.95 eV"}, "conduction offset": {"bar": "missed, with a mean error in a change of 0.70 eV, against a bar of 0.35 and 1.42 for predicting no change", "least_change_taken_as_resolved": "0.95 eV"}}}, "known_limit": "Our DFT code often warns that a k-mesh, which is shifted off Γ, lacks the crystal's symmetry. For 107 bulk crystals with that warning, the HSE06 gaps were within 0.1 eV of VASP's. Its effect on the slabs is untested.", "warnings": ["Nothing tests how far the two crystals would react in time, or whether this interface could be grown. Other faces, endings or oxygen contents can give very different values."], "substrate": {"formula": "Cu2WS4", "space_group": "I-42m", "lattice_lengths_A": [5.397, 5.397, 10.104], "face": "(001)", "cells_in_the_ending": 1, "outer_planes_before_relaxing": "S₂, Cu₂W at 1.3 Å, S₂ at 2.6 Å", "on_the_relaxed_bare_face": "each element's outermost atom lies at a depth of 0.0 Å for S, 1.3 Å for W and 1.3 Å for Cu", "hse06_gap_eV": 2.3, "r2scan_rvv10_gap_without_spin_orbit_coupling_eV": 1.61, "spin_orbit_coupling_included": true, "bare_ionisation_energy_eV": 6.32, "bare_electron_affinity_eV": 4.02}, "film": {"formula": "PbTiO3", "space_group": "Pm-3m", "lattice_lengths_A": [3.93, 3.93, 3.93], "face": "(100)", "cells_in_the_ending": 1, "outer_planes_before_relaxing": "TiO₂, PbO at 2.0 Å", "on_the_relaxed_bare_face": "each element's outermost atom lies at a depth of 0.0 Å for O, 0.2 Å for Ti and 1.9 Å for Pb", "note": "The lattice lengths are the unstrained crystal's, and the bare levels the strained film's.", "hse06_gap_eV": 2.71, "r2scan_rvv10_gap_without_spin_orbit_coupling_eV": 1.91, "spin_orbit_coupling_included": true, "bare_ionisation_energy_eV": 6.49, "bare_electron_affinity_eV": 3.78}, "fit": "2 cells of PbTiO₃(100) on 1 of Cu₂WS₄(001), with [01-1] along [100], in 29.1 Å² and 78 atoms; the film is strained by −2.9% and −2.9% in the plane and +2.6% along its normal", "values": {"valence_offset_eV": 0.65, "conduction_offset_eV": 1.06, "work_of_separation_J_per_m2": 0.46, "shortest_distance_across_A": 2.85, "interface_dipole_eV": 0.82, "alignment": "staggered (type II), with the lower conduction edge in Cu₂WS₄ and the higher valence edge in PbTiO₃"}, "standard_errors": {"work_of_separation_J_per_m2": 0.07, "valence_offset_eV": 0.24, "conduction_offset_eV": 0.24, "interface_dipole_eV": 0.43, "shortest_distance_across_A": 0.31}, "definitions": {"valence_offset_eV": "The film's valence edge less the substrate's.", "conduction_offset_eV": "The film's conduction edge less the substrate's.", "work_of_separation_J_per_m2": "The energy to part the interface into two relaxed slabs, with the film still strained.", "shortest_distance_across_A": "The shortest distance between an atom of the substrate and one of the film.", "interface_dipole_eV": "How far joining raises the film's levels against the substrate's, from where a common vacuum level puts them.", "standard_errors": "Rough allowances for tied endings, a field in a slab, charge in r²SCAN's bands or a semimetal's gap on the k-mesh. They aren't statistical, and leave out the method's own error."}, "search": ["the learned potential PET-MAD, with D3's dispersion, relaxed 32 placings of 2 pairs of endings, and has a work of separation of 0.62 J/m² for this one", "Cu₂WS₄ ends, before relaxing and in one cell of its face, in S₂, Cu₂W at 1.3 Å, S₂ at 2.6 Å", "PbTiO₃ ends, before relaxing and in one cell of its face, in TiO₂, PbO at 2.0 Å"], "other_endings": ["in the same DFT with PbTiO₃ ending in PbO, TiO₂ at 2.0 Å, which ranks 0.06 J/m² behind: valence offset +1.12 eV, conduction offset +1.53 eV, dipole −0.04 eV and work of separation 0.32 J/m², with a bare ionisation energy of 5.16 eV for PbTiO₃ and Pb–S nearest across (its joined cell's furthest atom, of O, moved 0.48 Å)", "another pair of endings ties with the first, in this ranking or in the potential's alone, so its values could have come first"], "bonding": "shortest distance across 2.85 Å (Ti–S, the film's atom first); contacts within 1.17 times their covalent radii and 0.7 Å of both atoms' shortest: Ti–S 6.9 per nm² at 2.85 Å", "structure": {"cell_A": [[5.397, 0.0, 0.0], [0.0, 5.397, 0.0], [0.0, 0.0, 51.84]], "symbols": "S S Cu Cu W S S S S Cu Cu W S S S S Cu Cu W S S S S Cu Cu W S S Pb O Ti O O Pb O Ti O O Pb O Ti O O Pb O Ti O O Pb O Ti O O Pb O Ti O O Pb O Ti O O Pb O Ti O O Pb O Ti O O Pb O Ti O O", "substrate_atoms": 28, "positions_from_the_learned_potential_A": [[3.99, 3.99, 6.64], [1.41, 1.41, 6.64], [0.0, 2.69, 7.95], [2.7, 0.0, 7.94], [2.7, 2.7, 7.93], [1.41, 3.98, 9.23], [3.98, 1.41, 9.23], [1.29, 1.29, 11.76], [4.11, 4.11, 11.76], [2.7, 0.0, 13.05], [0.0, 2.7, 13.05], [0.0, 0.0, 13.05], [4.11, 1.29, 14.34], [1.29, 4.11, 14.34], [3.99, 3.99, 16.81], [1.41, 1.41, 16.81], [0.0, 2.7, 18.1], [2.7, 0.0, 18.1], [2.7, 2.7, 18.1], [1.41, 3.99, 19.39], [3.99, 1.41, 19.39], [1.28, 1.27, 21.88], [4.12, 4.11, 21.88], [2.7, 5.38, 23.18], [0.0, 2.69, 23.17], [0.0, 5.39, 23.18], [4.08, 1.3, 24.44], [1.31, 4.07, 24.44], [4.32, 4.33, 45.2], [3.96, 1.33, 45.18], [4.11, 1.45, 43.27], [5.34, 2.75, 43.22], [2.59, 2.66, 43.27], [4.18, 4.15, 41.18], [3.98, 1.38, 41.2], [4.04, 1.4, 39.2], [5.38, 2.75, 39.2], [2.69, 2.75, 39.2], [4.04, 4.1, 37.18], [4.04, 1.4, 37.18], [4.04, 1.4, 35.16], [5.38, 2.75, 35.16], [2.69, 2.75, 35.16], [4.04, 4.1, 33.15], [4.04, 1.4, 33.15], [4.04, 1.45, 31.16], [0.16, 2.54, 31.17], [2.84, 2.87, 31.18], [4.05, 4.2, 29.0], [4.02, 1.37, 29.14], [4.03, 1.47, 27.23], [5.34, 2.75, 27.14], [2.61, 2.64, 27.12], [1.62, 1.63, 45.2], [1.26, 4.02, 45.18], [1.41, 4.15, 43.27], [2.64, 0.05, 43.22], [5.29, 5.36, 43.27], [1.48, 1.45, 41.18], [1.28, 4.07, 41.2], [1.34, 4.1, 39.2], [2.69, 0.05, 39.2], [5.38, 0.05, 39.2], [1.34, 1.4, 37.18], [1.34, 4.1, 37.18], [1.34, 4.1, 35.16], [2.69, 0.05, 35.16], [5.38, 0.05, 35.16], [1.34, 1.4, 33.15], [1.34, 4.1, 33.15], [1.33, 4.14, 31.16], [2.53, 0.18, 31.17], [5.21, 5.24, 31.16], [1.33, 1.49, 28.99], [1.35, 4.04, 29.14], [1.35, 4.17, 27.23], [2.75, 5.34, 27.13], [0.02, 0.05, 27.19]], "relaxed_positions_A": [[3.99, 3.99, 6.64], [1.41, 1.41, 6.64], [0.0, 2.69, 7.95], [2.7, 0.0, 7.94], [2.7, 2.7, 7.93], [1.41, 3.98, 9.23], [3.98, 1.41, 9.23], [1.29, 1.29, 11.76], [4.11, 4.11, 11.76], [2.7, 0.0, 13.05], [0.0, 2.7, 13.05], [0.0, 0.0, 13.05], [4.11, 1.29, 14.34], [1.29, 4.11, 14.34], [3.99, 3.99, 16.81], [1.41, 1.41, 16.81], [0.0, 2.7, 18.1], [2.7, 0.0, 18.1], [2.7, 2.7, 18.1], [1.41, 3.99, 19.39], [3.99, 1.41, 19.39], [1.28, 1.31, 21.87], [4.11, 4.14, 21.87], [2.7, 5.43, 23.16], [-0.0, 2.73, 23.16], [-0.0, 5.43, 23.16], [4.09, 1.33, 24.43], [1.3, 4.13, 24.43], [4.32, 4.31, 45.24], [3.96, 1.3, 45.22], [4.11, 1.43, 43.31], [5.34, 2.73, 43.26], [2.59, 2.64, 43.31], [4.18, 4.13, 41.22], [3.98, 1.35, 41.24], [4.04, 1.38, 39.24], [5.39, 2.72, 39.24], [2.69, 2.72, 39.24], [4.04, 4.07, 37.22], [4.04, 1.38, 37.22], [4.04, 1.38, 35.2], [5.39, 2.72, 35.2], [2.69, 2.72, 35.2], [4.04, 4.07, 33.19], [4.04, 1.38, 33.19], [4.04, 1.36, 31.22], [0.16, 2.57, 31.19], [2.86, 2.91, 31.2], [4.04, 4.05, 29.03], [4.03, 1.4, 29.16], [4.03, 1.34, 27.28], [5.31, 2.82, 27.13], [2.63, 2.69, 27.11], [1.62, 1.61, 45.24], [1.26, 4.0, 45.22], [1.41, 4.12, 43.31], [2.65, 0.03, 43.26], [5.29, 5.34, 43.31], [1.48, 1.43, 41.22], [1.28, 4.05, 41.24], [1.34, 4.07, 39.24], [2.69, 0.03, 39.24], [5.39, 0.03, 39.24], [1.34, 1.38, 37.22], [1.34, 4.07, 37.22], [1.34, 4.07, 35.2], [2.69, 0.03, 35.2], [5.39, 0.03, 35.2], [1.34, 1.38, 33.19], [1.34, 4.07, 33.19], [1.34, 4.06, 31.22], [2.51, 0.21, 31.19], [5.22, 5.27, 31.18], [1.34, 1.34, 29.04], [1.35, 4.08, 29.16], [1.34, 4.04, 27.28], [2.74, 5.39, 27.13], [0.06, 0.12, 27.18]], "largest_force_eV_per_A": 0.041}, "notes_on_the_results": {"warnings": ["In the slab of PbTiO₃, the elements' potentials have shifted from the bulk's by amounts that differ by 0.33 eV, and their mean places its edges."]}, "run_times": ["structure search with the learned potential PET-MAD and D3 (78 atoms): 130 s on 16 vCPUs (Intel Xeon).", "r²SCAN+rVV10 potentials and edges of a bulk crystal in our DFT code, 2 runs (5 to 7 atoms): 7 to 9 s each on 16 vCPUs (AMD EPYC).", "HSE06 band edges of a bulk crystal in our DFT code, 2 runs (5 to 7 atoms): 5 to 12 s each on 16 vCPUs (AMD EPYC).", "r²SCAN+rVV10 relaxation of a slab in our DFT code, 5 runs (28 to 78 atoms): 75 to 574 s each on 16 vCPUs (Intel Xeon).", "r²SCAN+rVV10 single point of a slab in our DFT code, 5 runs (28 to 78 atoms): 29 to 336 s each on 16 vCPUs (Intel Xeon)."]}